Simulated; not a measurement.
{"title": "Si dissolved in ordered Ta₄N₃", "series": ["Guests in ordered Ta₄N₃, between the sites", "Guests in ordered Ta₄N₃, on the N site", "Guests in ordered Ta₄N₃, on the Ta site", "Si in conducting nitrides, between the sites", "Si in conducting nitrides, on a metal's site", "Si in conducting nitrides, on a non-metal's site"], "method": "Plane-wave PAW DFT in our DFT code, in a neutral periodic cell of the ideal crystal, of fixed size, at 0 K, with no zero-point energy or spin–orbit coupling. The learned potential PET-MAD-S 1.6 proposed starting structures, and gives none of the values. r²SCAN relaxed them with quicker settings: a 2×2×2 k-mesh, a smearing of 0.2 eV, coarser grids, larger cores for a host's late metals, and plane waves that fade out around 390 eV. r²SCAN's energies are single points at those structures, on a 6×6×6 mesh (interpolated from a coarser one) with that cutoff at 510 eV and a search for lower electronic and magnetic states, and are extrapolated from a smearing of 0.1 eV to none. PBEsol, RPBE and optB86b-vdW gave single points on the coarse mesh, with spin only where r²SCAN has moments and with those structures stretched to each one's own lattice, and take r²SCAN's correction for the mesh. Tantalum has 13 valence electrons.", "definitions": "A solution energy is that of putting one guest atom in the crystal, and is positive where that costs energy. The guest comes from diamond-cubic Si. A removed host atom joins its own pure element (body-centred cubic Ta; N₂ gas), so energies for different sites aren't for one equilibrium. A relaxation volume is by how much the defect would swell the crystal at a fixed shape (which the bulk modulus also assumes), from the cell's pressure. The strain energy is roughly what that swelling would take off the solution energy, and hasn't been taken off.", "known_errors": "These solution energies haven't been checked against measurements. In tests, a final mesh 1.6 times as dense moved 9 solution energies by 0.03 eV on average (0.9% of their size, and 0.06 eV at most). Cells of twice the size moved 15 solution energies by 0.05 eV on average (1.4% of their size, and 0.19 eV at most). VASP in our DFT code's place moved 9 solution energies by 0.01 eV on average (0.3% of their size, and 0.03 eV at most).", "host": {"name": "ordered Ta₄N₃", "structure": "Nb₄N₃ type, which is rock salt with ordered vacancies on a quarter of the nitrogen sites", "space_group": "I4/mmm (139)", "r²SCAN lattice constants, Å": [4.381, 4.381, 8.578], "r²SCAN bulk modulus, GPa": 324, "supercell": "112 sites, at least 12.26 Å from their images", "formation energy, eV per atom": {"r²SCAN": -1.06, "PBEsol": -1.1, "RPBE": -0.75, "optB86b-vdW": -1.09}, "r²SCAN mean Bader charges, e": {"Ta": 1.41, "N": -1.89}}, "sites": {"on the Ta site": {"solution energy, eV": {"against pure Ta": {"r²SCAN": 2.32, "PBEsol": 2.5, "RPBE": 2.04, "optB86b-vdW": 2.4}}, "agreement": "r²SCAN, PBEsol, RPBE and optB86b-vdW put it from 2.04 to 2.50 eV, a spread of 20% of r²SCAN's value.", "in r²SCAN": {"guest's nearest atoms' distances, Å": {"N": [1.76]}, "guest's Bader charge, e": 0.42, "guest's Bader volume, Å³": 11.6, "guest's moment, μB": 0.0, "relaxation volume, Å³": 1.8, "those distances in the perfect crystal, Å": {"N": [2.2, 2.2, 2.2, 2.2, 2.3]}, "guest's distance from the site, Å": 1.06, "largest move of a host atom, Å": 0.75, "strain energy of the fixed cell, eV": 0.0, "atoms around the guest (x y z from it, Å)": "N 0.00 -1.38 1.10; Ta 0.00 2.30 -0.89; Ta 0.00 -2.29 -0.94; Ta 2.32 0.09 -0.92; Ta -2.32 0.09 -0.92; N -2.31 0.08 1.24; N 2.31 0.08 1.24; N 0.00 2.31 1.27; Ta 0.00 0.09 -2.89; N 2.21 -2.12 -0.96; N -2.21 -2.12 -0.96; Ta -2.05 -2.12 1.30; Ta 2.05 -2.12 1.30; N -2.21 2.28 -0.93; N 2.21 2.28 -0.93; Ta 2.16 2.25 1.36; Ta -2.16 2.25 1.36; N 0.00 0.08 3.50", "each Wyckoff site's energy over the lowest, with the quicker settings, eV": [["4c", 0.93], ["4e", 0.0]]}}, "on the N site": {"solution energy, eV": {"against pure N": {"r²SCAN": 5.66, "PBEsol": 5.66, "RPBE": 4.73, "optB86b-vdW": 5.61}}, "agreement": "r²SCAN, PBEsol, RPBE and optB86b-vdW put it from 4.73 to 5.66 eV, a spread of 16% of r²SCAN's value.", "in r²SCAN": {"guest's nearest atoms' distances, Å": {"Ta": [2.37, 2.37, 2.37, 2.37, 2.41, 2.41]}, "guest's Bader charge, e": -1.32, "guest's Bader volume, Å³": 15.4, "guest's moment, μB": 0.0, "relaxation volume, Å³": 12.5, "those distances in the perfect crystal, Å": {"Ta": [2.19, 2.19, 2.19, 2.19, 2.3, 2.3]}, "guest's distance from the site, Å": 0.0, "largest move of a host atom, Å": 0.18, "strain energy of the fixed cell, eV": 0.12, "atoms around the guest (x y z from it, Å)": "Ta 0.00 -2.37 0.00; Ta 2.37 0.00 0.00; Ta 0.00 2.37 0.00; Ta -2.37 0.00 0.00; Ta 0.00 0.00 2.41; Ta 0.00 0.00 -2.41; N 0.00 -2.22 -2.17; N 2.22 0.00 -2.17; N -2.22 0.00 -2.17; N 0.00 2.22 -2.17; N 0.00 -2.22 2.17; N -2.22 0.00 2.17; N 2.22 0.00 2.17; N 0.00 2.22 2.17", "each Wyckoff site's energy over the lowest, with the quicker settings, eV": [["2a", 0.0], ["4d", 0.86]]}}, "added, as an interstitial": {"solution energy, eV": {"r²SCAN": 3.91, "PBEsol": 3.66, "RPBE": 3.63, "optB86b-vdW": 3.63}, "agreement": "r²SCAN, PBEsol, RPBE and optB86b-vdW put it from 3.63 to 3.91 eV, a spread of 7% of r²SCAN's value.", "in r²SCAN": {"form": "The guest lies off the sites, 1.99 Å from the nearest.", "guest's nearest atoms' distances, Å": {"Ta": [2.34, 2.34, 2.4, 2.4, 2.4, 2.4], "N": [3.03, 3.03]}, "guest's Bader charge, e": -0.91, "guest's Bader volume, Å³": 14.1, "guest's moment, μB": 0.0, "relaxation volume, Å³": 13.8, "atoms around the guest (x y z from it, Å)": "Ta 0.15 -0.09 2.33; Ta 0.15 -0.09 -2.33; Ta -2.40 -0.03 0.00; Ta 0.05 2.40 0.00; Ta 0.05 -2.40 0.00; Ta 2.40 -0.03 0.00; N -2.13 -0.03 2.16; N -2.13 -0.03 -2.16; N 0.04 2.16 2.16; N 0.04 2.16 -2.16; N -2.16 2.17 0.00; N -2.16 -2.22 0.00; N 0.04 -2.27 2.15; N 0.04 -2.27 -2.15; N 2.24 2.18 0.00; N 2.31 -0.02 2.14; N 2.31 -0.02 -2.14; N 2.24 -2.23 0.00", "strain energy of the fixed cell, eV": 0.15}}}, "notes_on_the_results": {"doubts": ["In r²SCAN this ideal crystal would gain by forming vacancies at any chemical potentials, so a real one probably differs from it, and nothing is given for an equilibrium."]}, "run_times": ["r²SCAN relaxation of the perfect supercell, in our DFT code (112 atoms): 73 s on 16 vCPUs (AMD EPYC).", "r²SCAN single points at the full cutoff, on the fine mesh with a search for lower electronic states, and on the coarse mesh, in our DFT code (112 atoms): 1,028 s on 16 vCPUs (AMD EPYC).", "single points in PBEsol, RPBE, optB86b-vdW, in our DFT code, 3 runs (112 atoms): 108 to 173 s each on 8 vCPUs (AMD EPYC).", "relaxations of a reference crystal or molecule in each functional, in our DFT code, 8 runs (1 to 8 atoms): 5 to 128 s each on 8 vCPUs (AMD EPYC).", "a search for single sites' forms with the learned potential PET-MAD-S 1.6, which only proposes structures, 2 runs (112 atoms): 120 to 278 s each on 4 vCPUs (AMD EPYC).", "r²SCAN relaxations of one site, in our DFT code, 2 runs (112 atoms): 162 to 1,412 s each on 8 vCPUs (AMD EPYC).", "r²SCAN single points at the full cutoff, on the fine mesh with a search for lower electronic states, and on the coarse mesh, in our DFT code, 2 runs (112 atoms): 599 to 651 s each on 32 vCPUs (AMD EPYC).", "a search for forms and paths with the learned potential PET-MAD-S 1.6, which only proposes structures, 2 runs (113 atoms): 1,461 to 4,525 s each on 8 vCPUs (AMD EPYC, Intel Xeon).", "a stretch of the search for the lowest path, which is many r²SCAN relaxations and elastic bands, in our DFT code, 16 runs (113 atoms): 5 to 4,155 s each on 16 vCPUs (AMD EPYC, Intel Xeon).", "a search for forms and paths with the learned potential PET-OMat-S 1.0, which only proposes structures (113 atoms): 3,775 s on 8 vCPUs (Intel Xeon).", "a stretch of the search for the lowest path, which is many r²SCAN relaxations and elastic bands, in our DFT code (113 atoms): 242 s on one H100.", "r²SCAN single points at the full cutoff, on the fine mesh with a search for lower electronic states, and on the coarse mesh, in our DFT code, 5 runs (113 atoms): 43 to 56 s each on one H100.", "single points in PBEsol, RPBE, optB86b-vdW, in our DFT code (113 atoms): 30 s on one H100.", "single points in HSE06, in our DFT code (113 atoms): 52 s on one H100."]}